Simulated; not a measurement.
{"formula": "EuAlSn", "space_group": "P6_3/mmc", "property": "orbital make-up of the electronic states", "method": {"name": "r²SCAN, with Löwdin's projections of the states", "program": "our DFT code", "known_error": "In our tests on 61 crystals, our DFT code and VASP agreed within 0.05 eV on a centre and 1 point on a share nine times in ten, but another choice of orbitals often changes a share by 10 to 60% of itself, and typically moves a centre by 0.1 eV, or by 0.3 for an early metal's d and 0.7 for a metal's p."}, "notes": ["Our DFT code projects the states on free atoms' orbitals, made orthogonal by Löwdin's method, and our own script averages over energy, so counts and shares are approximate.", "A shell's centre is the mean energy of the middle 80% of its filled states, over all its element's atoms, and its marks are the means around their 10% and 90% points. Its count includes its share of the bonds, so a formally empty shell has one too.", "Energies are from the Fermi level, and states are counted down to −12 eV, or −17 for Eu 5d, Al 3p, Sn 5s and Sn 5p. A shell may have gaps between its marks, so its centre is a mean and needn't be a level. Weight in a distant band can pull a mark far out, and the centre too.", "Densities of states are of both spins, and are converged to about 5%, except beside narrow peaks and in dips. Those at the Fermi level are averaged over about 0.1 eV, so beside a steep edge they take in its tail.", "The rest of the states lies in shells that aren't named, such as most elements' outer s, or in no orbital, as between the atoms. Most metals' empty p shells aren't projected on, so their neighbours' counts and shares take in part of that weight.", "The d shell of Eu is wide enough to take in part of the neighbours' states, so its weight in the filled states and at the Fermi level can be too high.", "These states are calculated without spin–orbit coupling, which would split Eu 4f and Sn 5p.", "The remaining notes are on the crystal's structure and ground state.", "r²SCAN puts Eu's filled 4f levels too high, which narrows the gap of a compound of divalent Eu or closes it, and its volume can be 5% too small.", "r²SCAN can choose the wrong magnetic order in a metal."], "caution": "The crystal's structure or ground state is in some doubt; see the notes after the results.", "structure": {"cell": {"a": 4.58, "c": 17.695}, "sites": [["Eu", "2a", 0, 0, 0], ["Eu", "2b", 0, 0, 0.25], ["Al", "4f", "1/3", "2/3", 0.1595], ["Sn", "4f", "1/3", "2/3", 0.6165]], "relaxed_in": "r²SCAN", "starting_structure": "a guess, made by putting other elements into another crystal's structure, and relaxing or resizing it with learned potentials"}, "values": {"filled_shells": {"Eu 5d": {"electrons_per_atom": 1.7, "centre_eV": -2.94, "lower_mark_eV": -7.7, "upper_mark_eV": -0.7}, "Eu 4f": {"electrons_per_atom": 6.9, "centre_eV": -0.44, "lower_mark_eV": -0.6, "upper_mark_eV": -0.3}, "Al 3p": {"electrons_per_atom": 1.9, "centre_eV": -3.3, "lower_mark_eV": -8.0, "upper_mark_eV": -1.3}, "Sn 5s": {"electrons_per_atom": 1.2, "centre_eV": -7.97, "lower_mark_eV": -9.2, "upper_mark_eV": -4.2}, "Sn 5p": {"electrons_per_atom": 2.9, "centre_eV": -2.65, "lower_mark_eV": -5.5, "upper_mark_eV": -1.2}}, "states_at_the_fermi_level_per_eV_per_atom": 0.2, "mean_states_per_eV_per_atom_in_ranges_from_the_fermi_level": {"−1.5 to 0 eV": 1.79, "−0.3 to 0 eV": 0.68, "0 to 0.3 eV": 0.23, "0 to 1.5 eV": 0.48}, "shares_at_the_fermi_level_percent": {"Eu 5d": 38, "Eu 4f": 31, "Al 3p": 13, "Sn 5p": 11, "Sn 5s": 2, "the rest": 5}, "states_at_the_fermi_level_per_eV_per_atom_of_its_element": {"Eu 5d": 0.23, "Eu 4f": 0.19, "Al 3p": 0.076, "Sn 5s": 0.009, "Sn 5p": 0.068}}, "ground_state": {"method": "r²SCAN", "program": "our DFT code", "energy_above_hull_meV_per_atom": 0, "magnetic_order": "ferromagnetic", "kind_of_order_is_decided_in_this_method": false}, "notes_on_the_results": {"notes": ["Within 1.5 eV of the Fermi level the density of states, per eV and atom and averaged over about 0.1 eV, is highest (6.37) at −0.40 eV. It stays above half of that from −0.62 to −0.28 eV. Within 1.5 eV of the Fermi level it is lowest (0.19) at −0.85 eV.", "The remaining notes are on the crystal's structure and ground state.", "Learned potentials relaxed some other structures of this formula and put them higher, and DFT didn't calculate them, so one may still be lower.", "The magnetic order is undecided, since the lowest states are too close to rank with confidence.", "Spin–orbit coupling takes the ground state's density of states at the Fermi level from 0.20 to 0.33 per eV per atom."]}, "run_times": {"this_property": ["Our DFT code, r²SCAN single point with density of states (12 atoms, 243 k-points, 1,156-point k-mesh for the density of states, spin-polarised): 32 s on 16 vCPUs (AMD EPYC)."]}}